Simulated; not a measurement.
{"series": "Ordered monolayers: Si–H* + R–CH=CH₂ → Si–CH₂CH₂R*; Si(110), with one H on each top Si atom; 4.79 molecules per nm²", "what_changes": "the tail", "about": "These values are gathered from the members' own records, and the series may have further members that aren't given here. A pair of members is compared in the methods that have both. The methods disagree on it if two put it in opposite orders, each by more than any stated margin, and it's otherwise too close to tell if one is within that margin. Signs are counted likewise. A percentage is null where the mean size is within the margin. Agreement between methods doesn't show that they're right.", "quantities": [{"quantity": "the energy of the equation, per molecule, in eV", "methods_and_checks": ["Plane-wave PAW DFT in VASP 6.6.1, at 0 K with no vibrations. rev-vdW-DF2 relaxed the structures, and r²SCAN+rVV10, optB88-vdW and BEEF-vdW are single points on those. These calculations missed our marks against measured monolayers, as their changes of work function are off by 69 to 87%, mostly too negative, and their energies are unchecked. A second, harder search of 55 random layers found a packing over 0.1 eV lower for 3 of them, by up to 0.3 eV (16%). It moved their changes of work function, which depend strongly on the packing, by about 0.14 eV (12%) on average, and by up to 1.6 eV."], "members": [{"member": "R = butyl", "rev-vdW-DF2": -1.66, "r²SCAN+rVV10": -1.72, "optB88-vdW": -1.78, "BEEF-vdW": -1.38}, {"member": "R = phenyl", "rev-vdW-DF2": -1.58, "r²SCAN+rVV10": -1.69, "optB88-vdW": -1.73, "BEEF-vdW": -1.17}, {"member": "R = octyl", "rev-vdW-DF2": -1.92, "r²SCAN+rVV10": -1.99, "optB88-vdW": -2.2, "BEEF-vdW": -1.57}, {"member": "R = dodecyl", "rev-vdW-DF2": -2.27, "r²SCAN+rVV10": -2.36, "optB88-vdW": -2.7, "BEEF-vdW": -1.78}, {"member": "R = octadecyl", "rev-vdW-DF2": -2.81, "r²SCAN+rVV10": -2.91, "optB88-vdW": -3.46, "BEEF-vdW": -2.2}], "agreement": {"margin": 0.1, "all methods": {"on_each_member's_sign": {"agree": 5, "disagree": 0}, "on_each_pair's_order": {"agree": 9, "disagree": 0, "too_close_to_tell": 1}}, "r²SCAN+rVV10 against rev-vdW-DF2": {"on_each_member's_sign": {"agree": 5, "disagree": 0}, "on_each_pair's_order": {"agree": 9, "disagree": 0, "too_close_to_tell": 1}, "mean_difference": -0.086, "mean_absolute_difference_as_percent_of_the_mean_size": 4.2, "mean_absolute_difference_in_changes_between_members_as_percent_of_their_mean_size": 4.2}, "optB88-vdW against rev-vdW-DF2": {"on_each_member's_sign": {"agree": 5, "disagree": 0}, "on_each_pair's_order": {"agree": 9, "disagree": 0, "too_close_to_tell": 1}, "mean_difference": -0.326, "mean_absolute_difference_as_percent_of_the_mean_size": 15.9, "mean_absolute_difference_in_changes_between_members_as_percent_of_their_mean_size": 43.6}, "BEEF-vdW against rev-vdW-DF2": {"on_each_member's_sign": {"agree": 5, "disagree": 0}, "on_each_pair's_order": {"agree": 9, "disagree": 0, "too_close_to_tell": 1}, "mean_difference": 0.428, "mean_absolute_difference_as_percent_of_the_mean_size": 20.9, "mean_absolute_difference_in_changes_between_members_as_percent_of_their_mean_size": 26.1}}}, {"quantity": "the change of work function, in eV", "methods_and_checks": ["Plane-wave PAW DFT in VASP 6.6.1, at 0 K with no vibrations. rev-vdW-DF2 relaxed the structures, and r²SCAN+rVV10, optB88-vdW and BEEF-vdW are single points on those. These calculations missed our marks against measured monolayers, as their changes of work function are off by 69 to 87%, mostly too negative, and their energies are unchecked. A second, harder search of 55 random layers found a packing over 0.1 eV lower for 3 of them, by up to 0.3 eV (16%). It moved their changes of work function, which depend strongly on the packing, by about 0.14 eV (12%) on average, and by up to 1.6 eV."], "members": [{"member": "R = butyl", "rev-vdW-DF2": -0.7, "r²SCAN+rVV10": -0.7, "optB88-vdW": -0.69, "BEEF-vdW": -0.68}, {"member": "R = phenyl", "rev-vdW-DF2": -0.57, "r²SCAN+rVV10": -0.57, "optB88-vdW": -0.57, "BEEF-vdW": -0.56}, {"member": "R = octyl", "rev-vdW-DF2": -0.75, "r²SCAN+rVV10": -0.75, "optB88-vdW": -0.74, "BEEF-vdW": -0.73}, {"member": "R = dodecyl", "rev-vdW-DF2": -0.72, "r²SCAN+rVV10": -0.73, "optB88-vdW": -0.72, "BEEF-vdW": -0.71}, {"member": "R = octadecyl", "rev-vdW-DF2": -0.72, "r²SCAN+rVV10": -0.73, "optB88-vdW": -0.72, "BEEF-vdW": -0.71}], "agreement": {"margin": 0.3, "all methods": {"on_each_member's_sign": {"agree": 5, "disagree": 0}, "on_each_pair's_order": {"agree": 0, "disagree": 0, "too_close_to_tell": 10}}, "r²SCAN+rVV10 against rev-vdW-DF2": {"on_each_member's_sign": {"agree": 5, "disagree": 0}, "on_each_pair's_order": {"agree": 0, "disagree": 0, "too_close_to_tell": 10}, "mean_difference": -0.004, "mean_absolute_difference_as_percent_of_the_mean_size": 0.6, "mean_absolute_difference_in_changes_between_members_as_percent_of_their_mean_size": null}, "optB88-vdW against rev-vdW-DF2": {"on_each_member's_sign": {"agree": 5, "disagree": 0}, "on_each_pair's_order": {"agree": 0, "disagree": 0, "too_close_to_tell": 10}, "mean_difference": 0.004, "mean_absolute_difference_as_percent_of_the_mean_size": 0.6, "mean_absolute_difference_in_changes_between_members_as_percent_of_their_mean_size": null}, "BEEF-vdW against rev-vdW-DF2": {"on_each_member's_sign": {"agree": 5, "disagree": 0}, "on_each_pair's_order": {"agree": 0, "disagree": 0, "too_close_to_tell": 10}, "mean_difference": 0.014, "mean_absolute_difference_as_percent_of_the_mean_size": 2.0, "mean_absolute_difference_in_changes_between_members_as_percent_of_their_mean_size": null}}}]}